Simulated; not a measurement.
{"series": "Ru clusters on bare AlN(10-10)", "what_changes": "the number of atoms", "about": "These values are gathered from the members' own records, and the series may have further members that aren't given here. A pair of members is compared in the methods that have both. The methods disagree on it if two put it in opposite orders, each by more than any stated margin, and it's otherwise too close to tell if one is within that margin. Signs are counted likewise. A percentage is null where the mean size is within the margin. Agreement between methods doesn't show that they're right.", "quantities": [{"quantity": "binding of the last atom, against a lone adatom, in eV", "methods_and_checks": ["Slab DFT in our DFT code, on the lowest flat and heaped clusters that a search with learned potentials and DFT found. Each semilocal method relaxed those, and any hybrid's or VASP's values are single points. A positive binding is a gain. One that breaks or much stretches a bond of the slab counts as reacted, and is used only where no other was found, or where most clusters react. A cluster is heaped if an atom sits on top of others, or stands over 1.2 Å above one and clearly further from the slab, so an upright one counts. Any other is called flat, and can be tilted, puckered or even three-dimensional. Either may be a saddle. This method missed our own marks against measurements. In r²SCAN+rVV10, dimers' binding on metals had a median error of 47% (0.09 eV; always guessing the measured median gives 34%), too strong in 6 of 14, with the right sign in 10 of 11 changes over 0.1 eV. Lone atoms' binding, nearly all on metals, had a median error of 26% (0.53 eV; always guessing the measured median gives 15%), too strong in 21 of 26, with the right sign in 48 of 62 changes over 0.1 eV. Whether the flat cluster of six is the lower gave the observed wetting in 50 of 59 pairs, and wrongly said 'wets' in 9 and 'does not wet' in 0, while guessing that metals alone are wetted gets 50. No nitride, silica or passivated face was among these. The search can miss a form's lowest cluster, and the slab, its mesh or a sheet's cell can be too small. A search of twice the effort from another seed, on 25 random pairs whose surface mostly stays intact, ended over 0.1 eV lower for 8 of 129 structures and as much higher for 1 (by at most 1.2 eV, or 11% of that one's binding against free atoms). It found 6 forms that the first hadn't, and missed 3. With a denser mesh (and a metal one layer thicker) or a wider sheet, the binding per atom of 12 clusters of four against free atoms moved by at most 0.09 eV (2%). Heaped less flat moved by at most 0.11 eV (10% of its mean size), but for one case whose new search missed the lowest heap, by 2.0 eV."], "members": [{"member": "2 atoms", "r²SCAN+rVV10": 1.98, "PBEsol": 1.78, "rev-vdW-DF2": 1.86, "HSE06+D3(BJ)": 1.54}, {"member": "3 atoms", "note": "Its flat form's atoms differ in height by 1.0 Å, so that form isn't a level layer.", "r²SCAN+rVV10": 1.36, "PBEsol": 0.88, "rev-vdW-DF2": 0.87}, {"member": "4 atoms", "note": "Its own record lists doubts.", "r²SCAN+rVV10": 2.02, "PBEsol": 2.61, "rev-vdW-DF2": 2.57}, {"member": "5 atoms", "note": "Its own record lists doubts.", "r²SCAN+rVV10": 2.16, "PBEsol": 2.42, "rev-vdW-DF2": 2.35}, {"member": "6 atoms", "note": "Its flat form's atoms differ in height by 0.8 Å, so that form isn't a level layer. Its own record lists doubts.", "r²SCAN+rVV10": 2.72, "PBEsol": 2.78, "rev-vdW-DF2": 2.65}], "agreement": {"margin": 0.05, "all methods": {"on_each_member's_sign": {"agree": 5, "disagree": 0}, "on_each_pair's_order": {"agree": 8, "disagree": 1, "too_close_to_tell": 1}}, "PBEsol against r²SCAN+rVV10": {"on_each_member's_sign": {"agree": 5, "disagree": 0}, "on_each_pair's_order": {"agree": 8, "disagree": 1, "too_close_to_tell": 1}, "mean_difference": 0.046, "mean_absolute_difference_as_percent_of_the_mean_size": 15.5, "mean_absolute_difference_in_changes_between_members_as_percent_of_their_mean_size": 89.7}, "rev-vdW-DF2 against r²SCAN+rVV10": {"on_each_member's_sign": {"agree": 5, "disagree": 0}, "on_each_pair's_order": {"agree": 8, "disagree": 1, "too_close_to_tell": 1}, "mean_difference": 0.012, "mean_absolute_difference_as_percent_of_the_mean_size": 13.9, "mean_absolute_difference_in_changes_between_members_as_percent_of_their_mean_size": 82.4}}}, {"quantity": "energy per atom over the bulk metal, in eV", "methods_and_checks": ["Slab DFT in our DFT code, on the lowest flat and heaped clusters that a search with learned potentials and DFT found. Each semilocal method relaxed those, and any hybrid's or VASP's values are single points. A positive binding is a gain. One that breaks or much stretches a bond of the slab counts as reacted, and is used only where no other was found, or where most clusters react. A cluster is heaped if an atom sits on top of others, or stands over 1.2 Å above one and clearly further from the slab, so an upright one counts. Any other is called flat, and can be tilted, puckered or even three-dimensional. Either may be a saddle. This method missed our own marks against measurements. In r²SCAN+rVV10, dimers' binding on metals had a median error of 47% (0.09 eV; always guessing the measured median gives 34%), too strong in 6 of 14, with the right sign in 10 of 11 changes over 0.1 eV. Lone atoms' binding, nearly all on metals, had a median error of 26% (0.53 eV; always guessing the measured median gives 15%), too strong in 21 of 26, with the right sign in 48 of 62 changes over 0.1 eV. Whether the flat cluster of six is the lower gave the observed wetting in 50 of 59 pairs, and wrongly said 'wets' in 9 and 'does not wet' in 0, while guessing that metals alone are wetted gets 50. No nitride, silica or passivated face was among these. The search can miss a form's lowest cluster, and the slab, its mesh or a sheet's cell can be too small. A search of twice the effort from another seed, on 25 random pairs whose surface mostly stays intact, ended over 0.1 eV lower for 8 of 129 structures and as much higher for 1 (by at most 1.2 eV, or 11% of that one's binding against free atoms). It found 6 forms that the first hadn't, and missed 3. With a denser mesh (and a metal one layer thicker) or a wider sheet, the binding per atom of 12 clusters of four against free atoms moved by at most 0.09 eV (2%). Heaped less flat moved by at most 0.11 eV (10% of its mean size), but for one case whose new search missed the lowest heap, by 2.0 eV."], "members": [{"member": "2 atoms", "r²SCAN+rVV10": 2.65, "PBEsol": 2.88, "rev-vdW-DF2": 2.66}, {"member": "3 atoms", "note": "Its flat form's atoms differ in height by 1.0 Å, so that form isn't a level layer.", "r²SCAN+rVV10": 2.52, "PBEsol": 2.88, "rev-vdW-DF2": 2.68}, {"member": "4 atoms", "note": "Its own record lists doubts.", "r²SCAN+rVV10": 2.3, "PBEsol": 2.45, "rev-vdW-DF2": 2.27}, {"member": "5 atoms", "note": "Its own record lists doubts.", "r²SCAN+rVV10": 2.13, "PBEsol": 2.23, "rev-vdW-DF2": 2.06}, {"member": "6 atoms", "note": "Its flat form's atoms differ in height by 0.8 Å, so that form isn't a level layer. Its own record lists doubts.", "r²SCAN+rVV10": 1.93, "PBEsol": 2.03, "rev-vdW-DF2": 1.88}], "agreement": {"margin": 0.04, "all methods": {"on_each_member's_sign": {"agree": 5, "disagree": 0}, "on_each_pair's_order": {"agree": 9, "disagree": 0, "too_close_to_tell": 1}}, "PBEsol against r²SCAN+rVV10": {"on_each_member's_sign": {"agree": 5, "disagree": 0}, "on_each_pair's_order": {"agree": 9, "disagree": 0, "too_close_to_tell": 1}, "mean_difference": 0.188, "mean_absolute_difference_as_percent_of_the_mean_size": 8.2, "mean_absolute_difference_in_changes_between_members_as_percent_of_their_mean_size": 35.5}, "rev-vdW-DF2 against r²SCAN+rVV10": {"on_each_member's_sign": {"agree": 5, "disagree": 0}, "on_each_pair's_order": {"agree": 9, "disagree": 0, "too_close_to_tell": 1}, "mean_difference": 0.004, "mean_absolute_difference_as_percent_of_the_mean_size": 2.8, "mean_absolute_difference_in_changes_between_members_as_percent_of_their_mean_size": 28.4}}}, {"quantity": "heaped less flat, for the whole cluster (positive if flat is lower), in eV", "methods_and_checks": ["Slab DFT in our DFT code, on the lowest flat and heaped clusters that a search with learned potentials and DFT found. Each semilocal method relaxed those, and any hybrid's or VASP's values are single points. A positive binding is a gain. One that breaks or much stretches a bond of the slab counts as reacted, and is used only where no other was found, or where most clusters react. A cluster is heaped if an atom sits on top of others, or stands over 1.2 Å above one and clearly further from the slab, so an upright one counts. Any other is called flat, and can be tilted, puckered or even three-dimensional. Either may be a saddle. This method missed our own marks against measurements. In r²SCAN+rVV10, dimers' binding on metals had a median error of 47% (0.09 eV; always guessing the measured median gives 34%), too strong in 6 of 14, with the right sign in 10 of 11 changes over 0.1 eV. Lone atoms' binding, nearly all on metals, had a median error of 26% (0.53 eV; always guessing the measured median gives 15%), too strong in 21 of 26, with the right sign in 48 of 62 changes over 0.1 eV. Whether the flat cluster of six is the lower gave the observed wetting in 50 of 59 pairs, and wrongly said 'wets' in 9 and 'does not wet' in 0, while guessing that metals alone are wetted gets 50. No nitride, silica or passivated face was among these. The search can miss a form's lowest cluster, and the slab, its mesh or a sheet's cell can be too small. A search of twice the effort from another seed, on 25 random pairs whose surface mostly stays intact, ended over 0.1 eV lower for 8 of 129 structures and as much higher for 1 (by at most 1.2 eV, or 11% of that one's binding against free atoms). It found 6 forms that the first hadn't, and missed 3. With a denser mesh (and a metal one layer thicker) or a wider sheet, the binding per atom of 12 clusters of four against free atoms moved by at most 0.09 eV (2%). Heaped less flat moved by at most 0.11 eV (10% of its mean size), but for one case whose new search missed the lowest heap, by 2.0 eV."], "members": [{"member": "3 atoms", "note": "Its flat form's atoms differ in height by 1.0 Å, so that form isn't a level layer.", "r²SCAN+rVV10": 0.62, "PBEsol": 0.68, "rev-vdW-DF2": 0.61}, {"member": "4 atoms", "note": "Its own record lists doubts.", "r²SCAN+rVV10": 0.41, "PBEsol": 0.52, "rev-vdW-DF2": 0.78, "HSE06+D3(BJ)": 0.04}, {"member": "5 atoms", "note": "Its own record lists doubts.", "r²SCAN+rVV10": 0.22, "PBEsol": 0.37, "rev-vdW-DF2": 0.57}, {"member": "6 atoms", "note": "Its flat form's atoms differ in height by 0.8 Å, so that form isn't a level layer. Its own record lists doubts.", "r²SCAN+rVV10": 0.5, "PBEsol": 0.3, "rev-vdW-DF2": 0.39, "HSE06+D3(BJ)": 0.98}], "agreement": {"margin": 0.05, "all methods": {"on_each_member's_sign": {"agree": 3, "disagree": 0, "too_close_to_tell": 1}, "on_each_pair's_order": {"agree": 2, "disagree": 3, "too_close_to_tell": 1}}, "PBEsol against r²SCAN+rVV10": {"on_each_member's_sign": {"agree": 4, "disagree": 0}, "on_each_pair's_order": {"agree": 4, "disagree": 2}, "mean_difference": 0.03, "mean_absolute_difference_as_percent_of_the_mean_size": 29.7, "mean_absolute_difference_in_changes_between_members_as_percent_of_their_mean_size": 85.3}, "rev-vdW-DF2 against r²SCAN+rVV10": {"on_each_member's_sign": {"agree": 4, "disagree": 0}, "on_each_pair's_order": {"agree": 2, "disagree": 3, "too_close_to_tell": 1}, "mean_difference": 0.15, "mean_absolute_difference_as_percent_of_the_mean_size": 48.0, "mean_absolute_difference_in_changes_between_members_as_percent_of_their_mean_size": 139.5}, "HSE06+D3(BJ) against r²SCAN+rVV10": {"on_each_member's_sign": {"agree": 1, "disagree": 0, "too_close_to_tell": 1}, "on_each_pair's_order": {"agree": 1, "disagree": 0}, "mean_difference": 0.055, "mean_absolute_difference_as_percent_of_the_mean_size": 93.4, "mean_absolute_difference_in_changes_between_members_as_percent_of_their_mean_size": 944.4}}}]}